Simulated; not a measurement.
{"formula": "Sr4PdIr2O9", "space_group": "P1", "property": "effective masses", "method": {"name": "r²SCAN without spin–orbit coupling or phonons, as the bare bands' conductivity masses, averaged over each edge's carriers at 300 K", "program": "The DFT code and BoltzTraP2 26.3.1"}, "notes": ["A carrier's mass is the harmonic mean over directions.", "The distance to the next band is the least at one k-point, among the states within 0.1 eV of the edge.", "A density-of-states mass gives the effective density of states at 300 K, and can lie under the conductivity mass where a band isn't parabolic.", "Spin–orbit coupling on its heavy atoms can change the masses markedly.", "Values are capped at 50 mₑ. A heavier mass is only rough, and the interpolation's noise can make it far too light.", "Coordinates of k are in the reciprocal axes of the conventional cell."], "caution": "Some of these results are doubtful; see the notes after them.", "structure": {"cell": {"a": 8.038, "b": 9.713, "c": 9.787, "alpha": 60.62, "beta": 89.8, "gamma": 89.93}, "sites": [["Sr", "1a", 0, 0, 0], ["Sr", "1a", 0.0011, 0.7054, 0.6606], ["Sr", "1a", 0.0048, 0.3684, 0.3577], ["Sr", "1a", 0.2517, 0.0255, 0.3385], ["Sr", "1a", 0.254, 0.6938, 0.01], ["Sr", "1a", 0.255, 0.3758, 0.6565], ["Sr", "1a", 0.4979, 0.6691, 0.6742], ["Sr", "1a", 0.5085, 0.382, 0.3221], ["Sr", "1a", 0.5082, 0.0256, 0.0294], ["Sr", "1a", 0.7487, 0.0579, 0.3437], ["Sr", "1a", 0.7527, 0.339, 0.6929], ["Sr", "1a", 0.7559, 0.6895, 0.9882], ["Pd", "1a", 0.5178, 0.9609, 0.7348], ["Pd", "1a", 0.7523, 0.6973, 0.4078], ["Pd", "1a", 0.9884, 0.2929, 0.0753], ["Ir", "1a", 0.0999, 0.7009, 0.3276], ["Ir", "1a", 0.1688, 0.0405, 0.6618], ["Ir", "1a", 0.3381, 0.3642, 0.9958], ["Ir", "1a", 0.4058, 0.7027, 0.3266], ["Ir", "1a", 0.6436, 0.3625, 0.998], ["Ir", "1a", 0.8633, 0.0373, 0.6649], ["O", "1a", 0.0152, 0.8527, 0.8239], ["O", "1a", 0.0137, 0.0534, 0.4879], ["O", "1a", 0.0145, 0.1953, 0.6903], ["O", "1a", 0.182, 0.1956, 0.0184], ["O", "1a", 0.1811, 0.3816, 0.1427], ["O", "1a", 0.216, 0.523, 0.818], ["O", "1a", 0.2505, 0.7094, 0.4938], ["O", "1a", 0.2521, 0.8679, 0.1633], ["O", "1a", 0.2559, 0.5387, 0.3221], ["O", "1a", 0.2928, 0.2187, 0.5046], ["O", "1a", 0.3222, 0.0197, 0.83], ["O", "1a", 0.3273, 0.8945, 0.6429], ["O", "1a", 0.4902, 0.2008, 0.1833], ["O", "1a", 0.4929, 0.5398, 0.9806], ["O", "1a", 0.4932, 0.338, 0.8402], ["O", "1a", 0.5368, 0.7035, 0.1569], ["O", "1a", 0.5549, 0.538, 0.4922], ["O", "1a", 0.5602, 0.858, 0.3396], ["O", "1a", 0.7107, 0.8822, 0.6508], ["O", "1a", 0.713, 0.0129, 0.8412], ["O", "1a", 0.7337, 0.2195, 0.5043], ["O", "1a", 0.7738, 0.5233, 0.8198], ["O", "1a", 0.7931, 0.3779, 0.1537], ["O", "1a", 0.7947, 0.1857, 0.0225], ["O", "1a", 0.9434, 0.858, 0.3348], ["O", "1a", 0.95, 0.5412, 0.4973], ["O", "1a", 0.9724, 0.6909, 0.1613]], "relaxed_in": "r²SCAN", "starting_structure": "a guess, made by putting other elements into another crystal's structure, and relaxing or resizing it with learned potentials"}, "values": {"electron_mass_mₑ": 13, "electron_masses_by_direction_mₑ": {"along a": 4.6, "along c": "over 50", "normal to the ac plane": "over 50"}, "electron_density_of_states_mass_mₑ": 17, "effective_density_of_conduction_states_at_300_K_per_cm3": 1.7e+21, "conduction_bottom_at": "zone-boundary point k = (0.5, 0.5, 0.5)", "distance_to_the_next_conduction_band_eV": 0.0, "hole_mass_mₑ": 12, "hole_masses_by_direction_mₑ": {"at 12° from c": 7.2, "at 11° from the normal to the bc plane": 15, "at 6° from the normal to the ac plane": 25}, "hole_density_of_states_mass_mₑ": 8.4, "effective_density_of_valence_states_at_300_K_per_cm3": 6.1e+20, "valence_top_at": "zone-boundary point k = (0.5, 0.5, 0.5)", "distance_to_the_next_valence_band_eV": 0.01}, "ground_state": {"method": "r²SCAN", "program": "dft", "energy_above_hull_meV_per_atom": 9, "magnetic_order": "none"}, "notes_on_the_results": {"notes": ["Electrons, whose edge lies at the zone-boundary point k = (0.5, 0.5, 0.5): 4.64 mₑ along a, 220 along c and 330 normal to the ac plane, with a harmonic mean of 13.5. Their density-of-states mass, with all bands and valleys, is 16.8 mₑ. At the edge's own wavevector, the next band lies 0.02 eV higher. Among the states within 0.1 eV of the edge, that vertical distance falls to zero.", "The gap of these bands, 0.57 eV, is well under HSE06's with spin–orbit coupling, 1.66, so their edges may be other states than the real ones, or have other shapes.", "The remaining notes are on the crystal's structure and ground state.", "In our tests on compounds of Rh, Ir, Pd, Pt or Au with oxygen or a halogen, so narrow a gap in r²SCAN was typically 45 to 65% narrower than HSE06's, which may itself be too wide."], "on_the_method": {"known_error": "We have no test on bands as narrow as its electrons' and holes', whose masses depend strongly on the functional, and whose real carriers often hop as small polarons."}}, "run_times": {"this_property": ["r²SCAN single point with band energies, 5 runs (48 atoms, 36 k-points): from 51 s (bands at 1 k-point) to 14 min (bands at 320 k-points) on 16 vCPUs (Intel Xeon), summing to 32 min.", "BoltzTraP2, band interpolation and Boltzmann transport (48 atoms, 11 bands, 275 irreducible k-points): 3 s on 4 vCPUs (AMD EPYC).", "Together these used 8.6 vCPU-hours."]}}